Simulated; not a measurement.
{"series": "Thermal ALD on NiSi(010) from Ni(CH2CHCH2)2", "what_changes": "the co-reactant", "about": "These values are gathered from the members' own records, and the series may have further members that aren't given here. A pair of members is compared in the methods that have both. The methods disagree on it if two put it in opposite orders, each by more than any stated margin, and it's otherwise too close to tell if one is within that margin. Signs are counted likewise. A percentage is null where the mean size is within the margin. Agreement between methods doesn't show that they're right.", "quantities": [{"quantity": "the lowest temperature at which the film grows, limited or not, in K", "methods_and_checks": ["Our own mean-field simulations of thermal ALD on one face of the film, every 25 °C from 50 to 650 °C, with rate constants from plane-wave DFT: rev-vdW-DF2's structures and vibrations, and each functional's single points. Doses are 10 Pa of the precursor for 2 s and 100 Pa of each co-reactant for 10 s. optB88-vdW is close kin to rev-vdW-DF2, and RPBE has no dispersion, which can give a molecule a false barrier to landing. The model has only the film's own surface and buries free carbon only where a quantity says so, so it can miss the decomposition that ends a real window. It assumes that by-products never return, so that an uphill cycle can run, that a dose of Si or B limits itself, and that just one layer of a compound film can react in a cycle, and mixes freely. It also assumes that H and a co-reactant's own species don't crowd the precursor's, though in DFT's layers they do. Many windows rest on that, so a note gives rev-vdW-DF2's value with shared crowding where it differs. Each cycle has its own list of steps, whose choice can change a carbon-bearing precursor's growth hundreds of times, and decide whether there is any. A full layer can jam, since a step's products need their whole size in it, which can give a false lack of growth. Growth can be very sensitive to those sizes: making one residue 7% smaller cut one cycle's a hundredfold, and giving fragments that differ only in H their own sizes, in place of one, moved some onsets by over 200 K, in several functionals alike. Growth counts as the film's where it's near its composition, the precursor doesn't go on depositing with its residues, and no one foreign solid stays favoured, with over one atom a nm² of its foreign elements on the face, through all the doses (in unlimited growth, the precursor's) of the last cycle, or of most of the last ones where they swing. One usually is after some dose, so a real film may be impure. Growth doesn't count as self-limited where a longer dose of the precursor, or of a co-reactant with Al or Zn, was found to raise the deposit steeply, to several layers. All four functionals put every checked deposition from a halide, a carbonyl or RuO4 too far uphill, by about half of its enthalpy's mean size, so a lack of growth, or etching, may be false even where they agree. This model missed our pass mark against published processes (70% of each outcome right, and temperatures within 50 K, better than guessing their median and 75% in order). So did an earlier version, whose cases guided its changes. It ran at its own doses, on flat faces, and is fitted to no case, but wasn't built blind to any. Growth counted, self-limited or not, at any temperature that the paper tried, unless one foreign solid stayed favoured. The figures are rev-vdW-DF2's. Its new cases are too few for a pass. Of 6 processes that grew the metal, it grew it in 3, but all of those are just old cases with one more dose. In 6 that grew an oxide or a nitride, it grew no metal, but nothing else either. For 7 precursors, its temperatures of decomposition were a mean 219 K from the published ones (42% of the absolute temperature; +162 K with its sign), or 120 K (23%; +40 K) if their carbon can become graphite, against 85 K for guessing their median. Many of the published ones are only upper bounds, and one is disputed. On the old cases, which are no test of the changes, it grew the metal in 19 of the 24 that did (RPBE in 4, and rev-vdW-DF2 in 2 if every adsorbate crowds every other), and wrongly in 3 of the 11 that didn't. It was off by 78 K (16%; +58 K) in 18 lowest reported temperatures of growth, against 47 K for guessing, and by 267 K (50%; +255 K) in 8 of decomposition, or 126 K (24%; +37 K) with graphite, against 86 K. Temperatures outside 50 to 650 °C count as those ends, and without graphite 9 of the 15 precursors didn't decompose below 650 °C. Most of the processes that grew the metal burn the ligands of Ru, Rh or Ir, and none confirms the model's growth from a chloride, or of a silicide or an aluminide. The model also missed our pass mark on published processes for Co, Cu, Ni, Pt, W and four nitrides, with no silicide or aluminide among them. They were listed beforehand, but the model was then changed after runs on closely related cycles, and a few weren't calculated. In rev-vdW-DF2 it grew the metal in 13 of 15 that did (7 if every adsorbate crowds every other, and 4 in RPBE), though two of those were only a Cu precursor's own decomposition. The count stayed at 13 until more of nitrogen's steps were added, which made it 14, but that came after these results had been seen, so the gain is no test. It grew the metal in just 2 of 12 more that had been set aside as poorer tests. It grew a conducting nitride in 2 of 10 that did, and only from 450 °C. Of 28 that gave an oxide, another nitride or nothing, it wrongly grew the conductor in 11 (4 with that crowding), and nothing in 14. With O₂ or O₃ as the only co-reactant, all 12 processes of Co, Cu, Ni and W really gave oxides, but it gave the metal in 7. It was off by a mean 122 K (23% of the absolute temperature; +89 K with its sign) in 11 lowest reported temperatures of growth, most of all on the nitrides, against 79 K for guessing their median. In 11 temperatures of decomposition, many only bounds and none on Cu or Ni, it was off by 264 K (51%; +264 K), or 135 K (26%; +84 K) with graphite, against 66 K. Those figures count as 650 °C the 2 that didn't grow below that, and the 7 that didn't decompose (1 with graphite)."], "members": [{"member": "Si2Cl6 and then H2", "note": "None up to 923 K in rev-vdW-DF2, r²SCAN+rVV10, optB88-vdW and RPBE. Any metal from the precursor by itself grows at this compound face's rates, though it would soon cover the face, so such growth may be false. As the precursor lands, a ligand already lets go of much of its hold on the metal, so its binding includes that, and its first barriers aren't those of the whole molecule. Whether a search finds such a form is partly chance, and can make similar precursors' binding differ by over 2 eV. The precursor's carbon has no sink in the model's main runs, so any that stays shuts the face, and limits the growth by assumption. A lack of deposition by the precursor alone, or a window's upper end, is therefore no sign that it's stable. In the other limit, if its carbon can also become graphite with no barrier, which may be too easy, the precursor alone first goes on depositing at 150 °C in rev-vdW-DF2. Only bare C atoms and chains become graphite, so any other fragments can jam the face, and delay that by over 100 K. At 200 °C in r²SCAN+rVV10, where no growth is given, Ni starts to deposit within 200 more cycles, though perhaps not as the pure film. A functional was run so long at one temperature at most, so growth may start late at others too. Near or below the simulated amounts of Ni*, DFT's layers rebuild the face or react, so their saturation is unsure, and a real face may go on reacting."}, {"member": "Si2H6", "note": "None up to 923 K in rev-vdW-DF2 and r²SCAN+rVV10. Perhaps lower in optB88-vdW. At 50 °C in optB88-vdW the deposit's ratio of Si to Ni is over an eighth off 1, so some or all of it is another silicide or the metal, though it counts as NiSi. Any metal from the precursor by itself grows at this compound face's rates, though it would soon cover the face, so such growth may be false. As the precursor lands, a ligand already lets go of much of its hold on the metal, so its binding includes that, and its first barriers aren't those of the whole molecule. Whether a search finds such a form is partly chance, and can make similar precursors' binding differ by over 2 eV. The precursor's carbon has no sink in the model's main runs, so any that stays shuts the face, and limits the growth by assumption. A lack of deposition by the precursor alone, or a window's upper end, is therefore no sign that it's stable. In the other limit, if its carbon can also become graphite with no barrier, which may be too easy, the precursor alone first goes on depositing at 150 °C in rev-vdW-DF2. Only bare C atoms and chains become graphite, so any other fragments can jam the face, and delay that by over 100 K. Growth counts as self-limited at 175 °C in rev-vdW-DF2, though it's unlimited at a lower temperature. Only thresholds tell the two apart, so it may still rise in step with the dose. At 75 and 125 °C in rev-vdW-DF2; 100 °C in r²SCAN+rVV10; 75 and 125 °C in optB88-vdW; 175 to 200 °C in RPBE the cycles don't settle, but swing, and their mean is given. Such swings need the model's uniform layer, and may not be real. Near or below the simulated amounts of Ni*, DFT's layers rebuild the face or react, so their saturation is unsure, and a real face may go on reacting.", "optB88-vdW": 323.0, "RPBE": 348.0}, {"member": "Si3H8", "note": "None up to 923 K in rev-vdW-DF2, r²SCAN+rVV10 and optB88-vdW. The cycles already deposit from 323 K in rev-vdW-DF2 (solid SiC), 373 K in r²SCAN+rVV10 (solid SiC) and 348 K in optB88-vdW (solid SiC), and only the favouring of that solid keeps this from counting. How much of it would form wasn't calculated. At 75 °C in RPBE the deposit's ratio of Si to Ni is over an eighth off 1, so some or all of it is another silicide or the metal, though it counts as NiSi. Any metal from the precursor by itself grows at this compound face's rates, though it would soon cover the face, so such growth may be false. As the precursor lands, a ligand already lets go of much of its hold on the metal, so its binding includes that, and its first barriers aren't those of the whole molecule. Whether a search finds such a form is partly chance, and can make similar precursors' binding differ by over 2 eV. The precursor's carbon has no sink in the model's main runs, so any that stays shuts the face, and limits the growth by assumption. A lack of deposition by the precursor alone, or a window's upper end, is therefore no sign that it's stable. In the other limit, if its carbon can also become graphite with no barrier, which may be too easy, the precursor alone first goes on depositing at 150 °C in rev-vdW-DF2. Only bare C atoms and chains become graphite, so any other fragments can jam the face, and delay that by over 100 K. At 50 °C in rev-vdW-DF2; 75 °C in optB88-vdW; 100 and 175 to 200 °C in RPBE the cycles don't settle, but swing, and their mean is given. Such swings need the model's uniform layer, and may not be real. In rev-vdW-DF2 at 50 °C a dose converts or removes nearly all of the main solid in the one layer within reach, so with a deeper reach it might go on. Near or below the simulated amounts of Ni* and CH2CHCH2*, DFT's layers rebuild the face or react, so their saturation is unsure, and a real face may go on reacting.", "RPBE": 348.0}, {"member": "SiCl4 and then H2", "note": "None up to 923 K in rev-vdW-DF2, r²SCAN+rVV10, optB88-vdW and RPBE. Any metal from the precursor by itself grows at this compound face's rates, though it would soon cover the face, so such growth may be false. As the precursor lands, a ligand already lets go of much of its hold on the metal, so its binding includes that, and its first barriers aren't those of the whole molecule. Whether a search finds such a form is partly chance, and can make similar precursors' binding differ by over 2 eV. The precursor's carbon has no sink in the model's main runs, so any that stays shuts the face, and limits the growth by assumption. A lack of deposition by the precursor alone, or a window's upper end, is therefore no sign that it's stable. In the other limit, if its carbon can also become graphite with no barrier, which may be too easy, the precursor alone first goes on depositing at 150 °C in rev-vdW-DF2. Only bare C atoms and chains become graphite, so any other fragments can jam the face, and delay that by over 100 K. Near or below the simulated amounts of Ni*, DFT's layers rebuild the face or react, so their saturation is unsure, and a real face may go on reacting."}, {"member": "SiH2Cl2", "note": "None up to 923 K in rev-vdW-DF2, r²SCAN+rVV10, optB88-vdW and RPBE. The cycles already deposit from 448 K in rev-vdW-DF2 (solid C), 498 K in r²SCAN+rVV10 (solid C) and 373 K in optB88-vdW (solid C), and only the favouring of that solid keeps this from counting. How much of it would form wasn't calculated. Any metal from the precursor by itself grows at this compound face's rates, though it would soon cover the face, so such growth may be false. As the precursor lands, a ligand already lets go of much of its hold on the metal, so its binding includes that, and its first barriers aren't those of the whole molecule. Whether a search finds such a form is partly chance, and can make similar precursors' binding differ by over 2 eV. The precursor's carbon has no sink in the model's main runs, so any that stays shuts the face, and limits the growth by assumption. A lack of deposition by the precursor alone, or a window's upper end, is therefore no sign that it's stable. In the other limit, if its carbon can also become graphite with no barrier, which may be too easy, the precursor alone first goes on depositing at 150 °C in rev-vdW-DF2. Only bare C atoms and chains become graphite, so any other fragments can jam the face, and delay that by over 100 K. NiCl2 leaves as fast as its vapour pressure in the model allows at 325 to 500 °C in r²SCAN+rVV10. That rate is an upper bound, and the pressure can be several powers of ten off, so any etching, onset or end of growth there is unsure. Near or below the simulated amounts of Ni*, DFT's layers rebuild the face or react, so their saturation is unsure, and a real face may go on reacting."}, {"member": "SiH2I2", "note": "None up to 923 K in rev-vdW-DF2, r²SCAN+rVV10, optB88-vdW and RPBE. The cycles already deposit from 523 K in rev-vdW-DF2 (solid C) and 473 K in optB88-vdW (solid C), and only the favouring of that solid keeps this from counting. How much of it would form wasn't calculated. Any metal from the precursor by itself grows at this compound face's rates, though it would soon cover the face, so such growth may be false. As the precursor lands, a ligand already lets go of much of its hold on the metal, so its binding includes that, and its first barriers aren't those of the whole molecule. Whether a search finds such a form is partly chance, and can make similar precursors' binding differ by over 2 eV. The precursor's carbon has no sink in the model's main runs, so any that stays shuts the face, and limits the growth by assumption. A lack of deposition by the precursor alone, or a window's upper end, is therefore no sign that it's stable. In the other limit, if its carbon can also become graphite with no barrier, which may be too easy, the precursor alone first goes on depositing at 150 °C in rev-vdW-DF2. Only bare C atoms and chains become graphite, so any other fragments can jam the face, and delay that by over 100 K. Near or below the simulated amounts of Ni*, DFT's layers rebuild the face or react, so their saturation is unsure, and a real face may go on reacting."}, {"member": "SiH3CH3", "note": "None up to 923 K in rev-vdW-DF2, r²SCAN+rVV10, optB88-vdW and RPBE. The cycles already deposit from 373 K in r²SCAN+rVV10 (solid C), 723 K in optB88-vdW (solid C) and 448 K in RPBE (solid C), and only the favouring of that solid keeps this from counting. How much of it would form wasn't calculated. Any metal from the precursor by itself grows at this compound face's rates, though it would soon cover the face, so such growth may be false. As the precursor lands, a ligand already lets go of much of its hold on the metal, so its binding includes that, and its first barriers aren't those of the whole molecule. Whether a search finds such a form is partly chance, and can make similar precursors' binding differ by over 2 eV. The precursor's carbon has no sink in the model's main runs, so any that stays shuts the face, and limits the growth by assumption. A lack of deposition by the precursor alone, or a window's upper end, is therefore no sign that it's stable. In the other limit, if its carbon can also become graphite with no barrier, which may be too easy, the precursor alone first goes on depositing at 150 °C in rev-vdW-DF2. Only bare C atoms and chains become graphite, so any other fragments can jam the face, and delay that by over 100 K. At 225 °C in optB88-vdW the cycles don't settle, but swing, and their mean is given. Such swings need the model's uniform layer, and may not be real. Near or below the simulated amounts of Ni*, DFT's layers rebuild the face or react, so their saturation is unsure, and a real face may go on reacting."}, {"member": "SiH3Cl", "note": "None up to 923 K in rev-vdW-DF2, r²SCAN+rVV10 and RPBE. Perhaps lower in optB88-vdW. With shared crowding, 323 K. The cycles already deposit from 323 K in rev-vdW-DF2 (solid SiC) and 823 K in r²SCAN+rVV10 (solid C), and only the favouring of that solid keeps this from counting. How much of it would form wasn't calculated. Any metal from the precursor by itself grows at this compound face's rates, though it would soon cover the face, so such growth may be false. As the precursor lands, a ligand already lets go of much of its hold on the metal, so its binding includes that, and its first barriers aren't those of the whole molecule. Whether a search finds such a form is partly chance, and can make similar precursors' binding differ by over 2 eV. The precursor's carbon has no sink in the model's main runs, so any that stays shuts the face, and limits the growth by assumption. A lack of deposition by the precursor alone, or a window's upper end, is therefore no sign that it's stable. In the other limit, if its carbon can also become graphite with no barrier, which may be too easy, the precursor alone first goes on depositing at 150 °C in rev-vdW-DF2. Only bare C atoms and chains become graphite, so any other fragments can jam the face, and delay that by over 100 K. NiCl2 leaves as fast as its vapour pressure in the model allows at 525 to 550 °C in r²SCAN+rVV10. That rate is an upper bound, and the pressure can be several powers of ten off, so any etching, onset or end of growth there is unsure. Growth counts as self-limited at 325 °C in RPBE, though it's unlimited at a lower temperature. Only thresholds tell the two apart, so it may still rise in step with the dose. In rev-vdW-DF2 at 75 °C a dose converts or removes nearly all of the main solid in the one layer within reach, so with a deeper reach it might go on. Near or below the simulated amounts of Ni* and CH2CHCH2*, DFT's layers rebuild the face or react, so their saturation is unsure, and a real face may go on reacting.", "optB88-vdW": 323.0}, {"member": "SiH3N(CH3)2", "note": "None up to 923 K in rev-vdW-DF2, r²SCAN+rVV10, optB88-vdW and RPBE. The cycles already deposit from 323 K in optB88-vdW (solid C) and 373 K in RPBE (solid SiC), and only the favouring of that solid keeps this from counting. How much of it would form wasn't calculated. Any metal from the precursor by itself grows at this compound face's rates, though it would soon cover the face, so such growth may be false. As the precursor lands, a ligand already lets go of much of its hold on the metal, so its binding includes that, and its first barriers aren't those of the whole molecule. Whether a search finds such a form is partly chance, and can make similar precursors' binding differ by over 2 eV. The precursor's carbon has no sink in the model's main runs, so any that stays shuts the face, and limits the growth by assumption. A lack of deposition by the precursor alone, or a window's upper end, is therefore no sign that it's stable. In the other limit, if its carbon can also become graphite with no barrier, which may be too easy, the precursor alone first goes on depositing at 150 °C in rev-vdW-DF2. Only bare C atoms and chains become graphite, so any other fragments can jam the face, and delay that by over 100 K. At 50 and 125 °C in rev-vdW-DF2; 125 to 175 °C in r²SCAN+rVV10; 50 to 75 and 125 °C in optB88-vdW; 50 and 175 to 200 °C in RPBE the cycles don't settle, but swing, and their mean is given. Such swings need the model's uniform layer, and may not be real. In rev-vdW-DF2 at 50 °C a dose converts or removes nearly all of the main solid in the one layer within reach, so with a deeper reach it might go on. Near or below the simulated amounts of Ni*, DFT's layers rebuild the face or react, so their saturation is unsure, and a real face may go on reacting."}, {"member": "SiH4", "note": "None up to 923 K in rev-vdW-DF2. Perhaps lower in r²SCAN+rVV10 and optB88-vdW. With shared crowding, 323 K. At 50 °C in r²SCAN+rVV10 the deposit's ratio of Si to Ni is over an eighth off 1, so some or all of it is another silicide or the metal, though it counts as NiSi. Any metal from the precursor by itself grows at this compound face's rates, though it would soon cover the face, so such growth may be false. As the precursor lands, a ligand already lets go of much of its hold on the metal, so its binding includes that, and its first barriers aren't those of the whole molecule. Whether a search finds such a form is partly chance, and can make similar precursors' binding differ by over 2 eV. The precursor's carbon has no sink in the model's main runs, so any that stays shuts the face, and limits the growth by assumption. A lack of deposition by the precursor alone, or a window's upper end, is therefore no sign that it's stable. In the other limit, if its carbon can also become graphite with no barrier, which may be too easy, the precursor alone first goes on depositing at 150 °C in rev-vdW-DF2. Only bare C atoms and chains become graphite, so any other fragments can jam the face, and delay that by over 100 K. Growth counts as self-limited at 300 to 325 °C in RPBE, though it's unlimited at a lower temperature. Only thresholds tell the two apart, so it may still rise in step with the dose. Near or below the simulated amounts of Ni*, DFT's layers rebuild the face or react, so their saturation is unsure, and a real face may go on reacting.", "r²SCAN+rVV10": 323.0, "optB88-vdW": 323.0, "RPBE": 348.0}, {"member": "SiH4 and then H2", "note": "None up to 923 K in rev-vdW-DF2 and r²SCAN+rVV10. Perhaps lower in optB88-vdW. With shared crowding, 323 K. Any metal from the precursor by itself grows at this compound face's rates, though it would soon cover the face, so such growth may be false. As the precursor lands, a ligand already lets go of much of its hold on the metal, so its binding includes that, and its first barriers aren't those of the whole molecule. Whether a search finds such a form is partly chance, and can make similar precursors' binding differ by over 2 eV. The precursor's carbon has no sink in the model's main runs, so any that stays shuts the face, and limits the growth by assumption. A lack of deposition by the precursor alone, or a window's upper end, is therefore no sign that it's stable. In the other limit, if its carbon can also become graphite with no barrier, which may be too easy, the precursor alone first goes on depositing at 150 °C in rev-vdW-DF2. Only bare C atoms and chains become graphite, so any other fragments can jam the face, and delay that by over 100 K. Growth counts as self-limited at 300 to 325 °C in RPBE, though it's unlimited at a lower temperature. Only thresholds tell the two apart, so it may still rise in step with the dose. Near or below the simulated amounts of Ni*, DFT's layers rebuild the face or react, so their saturation is unsure, and a real face may go on reacting.", "optB88-vdW": 323.0, "RPBE": 348.0}, {"member": "SiHCl3 and then H2", "note": "None up to 923 K in rev-vdW-DF2, r²SCAN+rVV10, optB88-vdW and RPBE. Any metal from the precursor by itself grows at this compound face's rates, though it would soon cover the face, so such growth may be false. As the precursor lands, a ligand already lets go of much of its hold on the metal, so its binding includes that, and its first barriers aren't those of the whole molecule. Whether a search finds such a form is partly chance, and can make similar precursors' binding differ by over 2 eV. The precursor's carbon has no sink in the model's main runs, so any that stays shuts the face, and limits the growth by assumption. A lack of deposition by the precursor alone, or a window's upper end, is therefore no sign that it's stable. In the other limit, if its carbon can also become graphite with no barrier, which may be too easy, the precursor alone first goes on depositing at 150 °C in rev-vdW-DF2. Only bare C atoms and chains become graphite, so any other fragments can jam the face, and delay that by over 100 K. NiCl2 leaves as fast as its vapour pressure in the model allows at 325 to 425 °C in r²SCAN+rVV10. That rate is an upper bound, and the pressure can be several powers of ten off, so any etching, onset or end of growth there is unsure. Near or below the simulated amounts of Ni*, DFT's layers rebuild the face or react, so their saturation is unsure, and a real face may go on reacting."}], "agreement": {"margin": 25.0, "all methods but RPBE": {"on_each_member's_sign": {"agree": 1, "disagree": 0}, "on_each_pair's_order": {"agree": 0, "disagree": 0}}, "all methods": {"on_each_member's_sign": {"agree": 3, "disagree": 0}, "on_each_pair's_order": {"agree": 0, "disagree": 0, "too_close_to_tell": 3}}, "RPBE against optB88-vdW": {"on_each_member's_sign": {"agree": 3, "disagree": 0}, "on_each_pair's_order": {"agree": 0, "disagree": 0, "too_close_to_tell": 3}, "mean_difference": 25.0, "mean_absolute_difference_as_percent_of_the_mean_size": 7.7, "mean_absolute_difference_in_changes_between_members_as_percent_of_their_mean_size": null}}}, {"quantity": "the width of the film's window of self-limited growth up to 400 °C, in K (25 for each temperature in it)", "methods_and_checks": ["Our own mean-field simulations of thermal ALD on one face of the film, every 25 °C from 50 to 650 °C, with rate constants from plane-wave DFT: rev-vdW-DF2's structures and vibrations, and each functional's single points. Doses are 10 Pa of the precursor for 2 s and 100 Pa of each co-reactant for 10 s. optB88-vdW is close kin to rev-vdW-DF2, and RPBE has no dispersion, which can give a molecule a false barrier to landing. The model has only the film's own surface and buries free carbon only where a quantity says so, so it can miss the decomposition that ends a real window. It assumes that by-products never return, so that an uphill cycle can run, that a dose of Si or B limits itself, and that just one layer of a compound film can react in a cycle, and mixes freely. It also assumes that H and a co-reactant's own species don't crowd the precursor's, though in DFT's layers they do. Many windows rest on that, so a note gives rev-vdW-DF2's value with shared crowding where it differs. Each cycle has its own list of steps, whose choice can change a carbon-bearing precursor's growth hundreds of times, and decide whether there is any. A full layer can jam, since a step's products need their whole size in it, which can give a false lack of growth. Growth can be very sensitive to those sizes: making one residue 7% smaller cut one cycle's a hundredfold, and giving fragments that differ only in H their own sizes, in place of one, moved some onsets by over 200 K, in several functionals alike. Growth counts as the film's where it's near its composition, the precursor doesn't go on depositing with its residues, and no one foreign solid stays favoured, with over one atom a nm² of its foreign elements on the face, through all the doses (in unlimited growth, the precursor's) of the last cycle, or of most of the last ones where they swing. One usually is after some dose, so a real film may be impure. Growth doesn't count as self-limited where a longer dose of the precursor, or of a co-reactant with Al or Zn, was found to raise the deposit steeply, to several layers. All four functionals put every checked deposition from a halide, a carbonyl or RuO4 too far uphill, by about half of its enthalpy's mean size, so a lack of growth, or etching, may be false even where they agree. This model missed our pass mark against published processes (70% of each outcome right, and temperatures within 50 K, better than guessing their median and 75% in order). So did an earlier version, whose cases guided its changes. It ran at its own doses, on flat faces, and is fitted to no case, but wasn't built blind to any. Growth counted, self-limited or not, at any temperature that the paper tried, unless one foreign solid stayed favoured. The figures are rev-vdW-DF2's. Its new cases are too few for a pass. Of 6 processes that grew the metal, it grew it in 3, but all of those are just old cases with one more dose. In 6 that grew an oxide or a nitride, it grew no metal, but nothing else either. For 7 precursors, its temperatures of decomposition were a mean 219 K from the published ones (42% of the absolute temperature; +162 K with its sign), or 120 K (23%; +40 K) if their carbon can become graphite, against 85 K for guessing their median. Many of the published ones are only upper bounds, and one is disputed. On the old cases, which are no test of the changes, it grew the metal in 19 of the 24 that did (RPBE in 4, and rev-vdW-DF2 in 2 if every adsorbate crowds every other), and wrongly in 3 of the 11 that didn't. It was off by 78 K (16%; +58 K) in 18 lowest reported temperatures of growth, against 47 K for guessing, and by 267 K (50%; +255 K) in 8 of decomposition, or 126 K (24%; +37 K) with graphite, against 86 K. Temperatures outside 50 to 650 °C count as those ends, and without graphite 9 of the 15 precursors didn't decompose below 650 °C. Most of the processes that grew the metal burn the ligands of Ru, Rh or Ir, and none confirms the model's growth from a chloride, or of a silicide or an aluminide. The model also missed our pass mark on published processes for Co, Cu, Ni, Pt, W and four nitrides, with no silicide or aluminide among them. They were listed beforehand, but the model was then changed after runs on closely related cycles, and a few weren't calculated. In rev-vdW-DF2 it grew the metal in 13 of 15 that did (7 if every adsorbate crowds every other, and 4 in RPBE), though two of those were only a Cu precursor's own decomposition. The count stayed at 13 until more of nitrogen's steps were added, which made it 14, but that came after these results had been seen, so the gain is no test. It grew the metal in just 2 of 12 more that had been set aside as poorer tests. It grew a conducting nitride in 2 of 10 that did, and only from 450 °C. Of 28 that gave an oxide, another nitride or nothing, it wrongly grew the conductor in 11 (4 with that crowding), and nothing in 14. With O₂ or O₃ as the only co-reactant, all 12 processes of Co, Cu, Ni and W really gave oxides, but it gave the metal in 7. It was off by a mean 122 K (23% of the absolute temperature; +89 K with its sign) in 11 lowest reported temperatures of growth, most of all on the nitrides, against 79 K for guessing their median. In 11 temperatures of decomposition, many only bounds and none on Cu or Ni, it was off by 264 K (51%; +264 K), or 135 K (26%; +84 K) with graphite, against 66 K. Those figures count as 650 °C the 2 that didn't grow below that, and the 7 that didn't decompose (1 with graphite)."], "members": [{"member": "Si2Cl6 and then H2", "note": "Any metal from the precursor by itself grows at this compound face's rates, though it would soon cover the face, so such growth may be false. As the precursor lands, a ligand already lets go of much of its hold on the metal, so its binding includes that, and its first barriers aren't those of the whole molecule. Whether a search finds such a form is partly chance, and can make similar precursors' binding differ by over 2 eV. The precursor's carbon has no sink in the model's main runs, so any that stays shuts the face, and limits the growth by assumption. A lack of deposition by the precursor alone, or a window's upper end, is therefore no sign that it's stable. In the other limit, if its carbon can also become graphite with no barrier, which may be too easy, the precursor alone first goes on depositing at 150 °C in rev-vdW-DF2. Only bare C atoms and chains become graphite, so any other fragments can jam the face, and delay that by over 100 K. At 200 °C in r²SCAN+rVV10, where no growth is given, Ni starts to deposit within 200 more cycles, though perhaps not as the pure film. A functional was run so long at one temperature at most, so growth may start late at others too. Near or below the simulated amounts of Ni*, DFT's layers rebuild the face or react, so their saturation is unsure, and a real face may go on reacting.", "rev-vdW-DF2": 0.0, "r²SCAN+rVV10": 0.0, "optB88-vdW": 0.0, "RPBE": 0.0}, {"member": "Si2H6", "note": "At 50 °C in optB88-vdW the deposit's ratio of Si to Ni is over an eighth off 1, so some or all of it is another silicide or the metal, though it counts as NiSi. Any metal from the precursor by itself grows at this compound face's rates, though it would soon cover the face, so such growth may be false. As the precursor lands, a ligand already lets go of much of its hold on the metal, so its binding includes that, and its first barriers aren't those of the whole molecule. Whether a search finds such a form is partly chance, and can make similar precursors' binding differ by over 2 eV. The precursor's carbon has no sink in the model's main runs, so any that stays shuts the face, and limits the growth by assumption. A lack of deposition by the precursor alone, or a window's upper end, is therefore no sign that it's stable. In the other limit, if its carbon can also become graphite with no barrier, which may be too easy, the precursor alone first goes on depositing at 150 °C in rev-vdW-DF2. Only bare C atoms and chains become graphite, so any other fragments can jam the face, and delay that by over 100 K. Growth counts as self-limited at 175 °C in rev-vdW-DF2, though it's unlimited at a lower temperature. Only thresholds tell the two apart, so it may still rise in step with the dose. At 75 and 125 °C in rev-vdW-DF2; 100 °C in r²SCAN+rVV10; 75 and 125 °C in optB88-vdW; 175 to 200 °C in RPBE the cycles don't settle, but swing, and their mean is given. Such swings need the model's uniform layer, and may not be real. Near or below the simulated amounts of Ni*, DFT's layers rebuild the face or react, so their saturation is unsure, and a real face may go on reacting.", "rev-vdW-DF2": 0.0, "r²SCAN+rVV10": 0.0, "optB88-vdW": 25.0, "RPBE": 25.0}, {"member": "Si3H8", "note": "At 75 °C in RPBE the deposit's ratio of Si to Ni is over an eighth off 1, so some or all of it is another silicide or the metal, though it counts as NiSi. Any metal from the precursor by itself grows at this compound face's rates, though it would soon cover the face, so such growth may be false. As the precursor lands, a ligand already lets go of much of its hold on the metal, so its binding includes that, and its first barriers aren't those of the whole molecule. Whether a search finds such a form is partly chance, and can make similar precursors' binding differ by over 2 eV. The precursor's carbon has no sink in the model's main runs, so any that stays shuts the face, and limits the growth by assumption. A lack of deposition by the precursor alone, or a window's upper end, is therefore no sign that it's stable. In the other limit, if its carbon can also become graphite with no barrier, which may be too easy, the precursor alone first goes on depositing at 150 °C in rev-vdW-DF2. Only bare C atoms and chains become graphite, so any other fragments can jam the face, and delay that by over 100 K. At 50 °C in rev-vdW-DF2; 75 °C in optB88-vdW; 100 and 175 to 200 °C in RPBE the cycles don't settle, but swing, and their mean is given. Such swings need the model's uniform layer, and may not be real. In rev-vdW-DF2 at 50 °C a dose converts or removes nearly all of the main solid in the one layer within reach, so with a deeper reach it might go on. Near or below the simulated amounts of Ni* and CH2CHCH2*, DFT's layers rebuild the face or react, so their saturation is unsure, and a real face may go on reacting.", "rev-vdW-DF2": 0.0, "r²SCAN+rVV10": 0.0, "optB88-vdW": 0.0, "RPBE": 25.0}, {"member": "SiCl4 and then H2", "note": "Any metal from the precursor by itself grows at this compound face's rates, though it would soon cover the face, so such growth may be false. As the precursor lands, a ligand already lets go of much of its hold on the metal, so its binding includes that, and its first barriers aren't those of the whole molecule. Whether a search finds such a form is partly chance, and can make similar precursors' binding differ by over 2 eV. The precursor's carbon has no sink in the model's main runs, so any that stays shuts the face, and limits the growth by assumption. A lack of deposition by the precursor alone, or a window's upper end, is therefore no sign that it's stable. In the other limit, if its carbon can also become graphite with no barrier, which may be too easy, the precursor alone first goes on depositing at 150 °C in rev-vdW-DF2. Only bare C atoms and chains become graphite, so any other fragments can jam the face, and delay that by over 100 K. Near or below the simulated amounts of Ni*, DFT's layers rebuild the face or react, so their saturation is unsure, and a real face may go on reacting.", "rev-vdW-DF2": 0.0, "r²SCAN+rVV10": 0.0, "optB88-vdW": 0.0, "RPBE": 0.0}, {"member": "SiH2Cl2", "note": "Any metal from the precursor by itself grows at this compound face's rates, though it would soon cover the face, so such growth may be false. As the precursor lands, a ligand already lets go of much of its hold on the metal, so its binding includes that, and its first barriers aren't those of the whole molecule. Whether a search finds such a form is partly chance, and can make similar precursors' binding differ by over 2 eV. The precursor's carbon has no sink in the model's main runs, so any that stays shuts the face, and limits the growth by assumption. A lack of deposition by the precursor alone, or a window's upper end, is therefore no sign that it's stable. In the other limit, if its carbon can also become graphite with no barrier, which may be too easy, the precursor alone first goes on depositing at 150 °C in rev-vdW-DF2. Only bare C atoms and chains become graphite, so any other fragments can jam the face, and delay that by over 100 K. NiCl2 leaves as fast as its vapour pressure in the model allows at 325 to 500 °C in r²SCAN+rVV10. That rate is an upper bound, and the pressure can be several powers of ten off, so any etching, onset or end of growth there is unsure. Near or below the simulated amounts of Ni*, DFT's layers rebuild the face or react, so their saturation is unsure, and a real face may go on reacting.", "rev-vdW-DF2": 0.0, "r²SCAN+rVV10": 0.0, "optB88-vdW": 0.0, "RPBE": 0.0}, {"member": "SiH2I2", "note": "Any metal from the precursor by itself grows at this compound face's rates, though it would soon cover the face, so such growth may be false. As the precursor lands, a ligand already lets go of much of its hold on the metal, so its binding includes that, and its first barriers aren't those of the whole molecule. Whether a search finds such a form is partly chance, and can make similar precursors' binding differ by over 2 eV. The precursor's carbon has no sink in the model's main runs, so any that stays shuts the face, and limits the growth by assumption. A lack of deposition by the precursor alone, or a window's upper end, is therefore no sign that it's stable. In the other limit, if its carbon can also become graphite with no barrier, which may be too easy, the precursor alone first goes on depositing at 150 °C in rev-vdW-DF2. Only bare C atoms and chains become graphite, so any other fragments can jam the face, and delay that by over 100 K. Near or below the simulated amounts of Ni*, DFT's layers rebuild the face or react, so their saturation is unsure, and a real face may go on reacting.", "rev-vdW-DF2": 0.0, "r²SCAN+rVV10": 0.0, "optB88-vdW": 0.0, "RPBE": 0.0}, {"member": "SiH3CH3", "note": "Any metal from the precursor by itself grows at this compound face's rates, though it would soon cover the face, so such growth may be false. As the precursor lands, a ligand already lets go of much of its hold on the metal, so its binding includes that, and its first barriers aren't those of the whole molecule. Whether a search finds such a form is partly chance, and can make similar precursors' binding differ by over 2 eV. The precursor's carbon has no sink in the model's main runs, so any that stays shuts the face, and limits the growth by assumption. A lack of deposition by the precursor alone, or a window's upper end, is therefore no sign that it's stable. In the other limit, if its carbon can also become graphite with no barrier, which may be too easy, the precursor alone first goes on depositing at 150 °C in rev-vdW-DF2. Only bare C atoms and chains become graphite, so any other fragments can jam the face, and delay that by over 100 K. At 225 °C in optB88-vdW the cycles don't settle, but swing, and their mean is given. Such swings need the model's uniform layer, and may not be real. Near or below the simulated amounts of Ni*, DFT's layers rebuild the face or react, so their saturation is unsure, and a real face may go on reacting.", "rev-vdW-DF2": 0.0, "r²SCAN+rVV10": 0.0, "optB88-vdW": 0.0, "RPBE": 0.0}, {"member": "SiH3Cl", "note": "With shared crowding, 25 K. Any metal from the precursor by itself grows at this compound face's rates, though it would soon cover the face, so such growth may be false. As the precursor lands, a ligand already lets go of much of its hold on the metal, so its binding includes that, and its first barriers aren't those of the whole molecule. Whether a search finds such a form is partly chance, and can make similar precursors' binding differ by over 2 eV. The precursor's carbon has no sink in the model's main runs, so any that stays shuts the face, and limits the growth by assumption. A lack of deposition by the precursor alone, or a window's upper end, is therefore no sign that it's stable. In the other limit, if its carbon can also become graphite with no barrier, which may be too easy, the precursor alone first goes on depositing at 150 °C in rev-vdW-DF2. Only bare C atoms and chains become graphite, so any other fragments can jam the face, and delay that by over 100 K. NiCl2 leaves as fast as its vapour pressure in the model allows at 525 to 550 °C in r²SCAN+rVV10. That rate is an upper bound, and the pressure can be several powers of ten off, so any etching, onset or end of growth there is unsure. Growth counts as self-limited at 325 °C in RPBE, though it's unlimited at a lower temperature. Only thresholds tell the two apart, so it may still rise in step with the dose. In rev-vdW-DF2 at 75 °C a dose converts or removes nearly all of the main solid in the one layer within reach, so with a deeper reach it might go on. Near or below the simulated amounts of Ni* and CH2CHCH2*, DFT's layers rebuild the face or react, so their saturation is unsure, and a real face may go on reacting.", "rev-vdW-DF2": 0.0, "r²SCAN+rVV10": 0.0, "optB88-vdW": 25.0, "RPBE": 0.0}, {"member": "SiH3N(CH3)2", "note": "Any metal from the precursor by itself grows at this compound face's rates, though it would soon cover the face, so such growth may be false. As the precursor lands, a ligand already lets go of much of its hold on the metal, so its binding includes that, and its first barriers aren't those of the whole molecule. Whether a search finds such a form is partly chance, and can make similar precursors' binding differ by over 2 eV. The precursor's carbon has no sink in the model's main runs, so any that stays shuts the face, and limits the growth by assumption. A lack of deposition by the precursor alone, or a window's upper end, is therefore no sign that it's stable. In the other limit, if its carbon can also become graphite with no barrier, which may be too easy, the precursor alone first goes on depositing at 150 °C in rev-vdW-DF2. Only bare C atoms and chains become graphite, so any other fragments can jam the face, and delay that by over 100 K. At 50 and 125 °C in rev-vdW-DF2; 125 to 175 °C in r²SCAN+rVV10; 50 to 75 and 125 °C in optB88-vdW; 50 and 175 to 200 °C in RPBE the cycles don't settle, but swing, and their mean is given. Such swings need the model's uniform layer, and may not be real. In rev-vdW-DF2 at 50 °C a dose converts or removes nearly all of the main solid in the one layer within reach, so with a deeper reach it might go on. Near or below the simulated amounts of Ni*, DFT's layers rebuild the face or react, so their saturation is unsure, and a real face may go on reacting.", "rev-vdW-DF2": 0.0, "r²SCAN+rVV10": 0.0, "optB88-vdW": 0.0, "RPBE": 0.0}, {"member": "SiH4", "note": "With shared crowding, 50 K. At 50 °C in r²SCAN+rVV10 the deposit's ratio of Si to Ni is over an eighth off 1, so some or all of it is another silicide or the metal, though it counts as NiSi. Any metal from the precursor by itself grows at this compound face's rates, though it would soon cover the face, so such growth may be false. As the precursor lands, a ligand already lets go of much of its hold on the metal, so its binding includes that, and its first barriers aren't those of the whole molecule. Whether a search finds such a form is partly chance, and can make similar precursors' binding differ by over 2 eV. The precursor's carbon has no sink in the model's main runs, so any that stays shuts the face, and limits the growth by assumption. A lack of deposition by the precursor alone, or a window's upper end, is therefore no sign that it's stable. In the other limit, if its carbon can also become graphite with no barrier, which may be too easy, the precursor alone first goes on depositing at 150 °C in rev-vdW-DF2. Only bare C atoms and chains become graphite, so any other fragments can jam the face, and delay that by over 100 K. Growth counts as self-limited at 300 to 325 °C in RPBE, though it's unlimited at a lower temperature. Only thresholds tell the two apart, so it may still rise in step with the dose. Near or below the simulated amounts of Ni*, DFT's layers rebuild the face or react, so their saturation is unsure, and a real face may go on reacting.", "rev-vdW-DF2": 0.0, "r²SCAN+rVV10": 25.0, "optB88-vdW": 25.0, "RPBE": 25.0}, {"member": "SiH4 and then H2", "note": "With shared crowding, 25 K. Any metal from the precursor by itself grows at this compound face's rates, though it would soon cover the face, so such growth may be false. As the precursor lands, a ligand already lets go of much of its hold on the metal, so its binding includes that, and its first barriers aren't those of the whole molecule. Whether a search finds such a form is partly chance, and can make similar precursors' binding differ by over 2 eV. The precursor's carbon has no sink in the model's main runs, so any that stays shuts the face, and limits the growth by assumption. A lack of deposition by the precursor alone, or a window's upper end, is therefore no sign that it's stable. In the other limit, if its carbon can also become graphite with no barrier, which may be too easy, the precursor alone first goes on depositing at 150 °C in rev-vdW-DF2. Only bare C atoms and chains become graphite, so any other fragments can jam the face, and delay that by over 100 K. Growth counts as self-limited at 300 to 325 °C in RPBE, though it's unlimited at a lower temperature. Only thresholds tell the two apart, so it may still rise in step with the dose. Near or below the simulated amounts of Ni*, DFT's layers rebuild the face or react, so their saturation is unsure, and a real face may go on reacting.", "rev-vdW-DF2": 0.0, "r²SCAN+rVV10": 0.0, "optB88-vdW": 25.0, "RPBE": 25.0}, {"member": "SiHCl3 and then H2", "note": "Any metal from the precursor by itself grows at this compound face's rates, though it would soon cover the face, so such growth may be false. As the precursor lands, a ligand already lets go of much of its hold on the metal, so its binding includes that, and its first barriers aren't those of the whole molecule. Whether a search finds such a form is partly chance, and can make similar precursors' binding differ by over 2 eV. The precursor's carbon has no sink in the model's main runs, so any that stays shuts the face, and limits the growth by assumption. A lack of deposition by the precursor alone, or a window's upper end, is therefore no sign that it's stable. In the other limit, if its carbon can also become graphite with no barrier, which may be too easy, the precursor alone first goes on depositing at 150 °C in rev-vdW-DF2. Only bare C atoms and chains become graphite, so any other fragments can jam the face, and delay that by over 100 K. NiCl2 leaves as fast as its vapour pressure in the model allows at 325 to 425 °C in r²SCAN+rVV10. That rate is an upper bound, and the pressure can be several powers of ten off, so any etching, onset or end of growth there is unsure. Near or below the simulated amounts of Ni*, DFT's layers rebuild the face or react, so their saturation is unsure, and a real face may go on reacting.", "rev-vdW-DF2": 0.0, "r²SCAN+rVV10": 0.0, "optB88-vdW": 0.0, "RPBE": 0.0}], "agreement": {"margin": 25.0, "all methods but RPBE": {"on_each_member's_sign": {"agree": 0, "disagree": 0, "too_close_to_tell": 12}, "on_each_pair's_order": {"agree": 0, "disagree": 0, "too_close_to_tell": 66}}, "all methods": {"on_each_member's_sign": {"agree": 0, "disagree": 0, "too_close_to_tell": 12}, "on_each_pair's_order": {"agree": 0, "disagree": 0, "too_close_to_tell": 66}}, "r²SCAN+rVV10 against rev-vdW-DF2": {"on_each_member's_sign": {"agree": 0, "disagree": 0, "too_close_to_tell": 12}, "on_each_pair's_order": {"agree": 0, "disagree": 0, "too_close_to_tell": 66}, "mean_difference": 2.08, "mean_absolute_difference_as_percent_of_the_mean_size": null, "mean_absolute_difference_in_changes_between_members_as_percent_of_their_mean_size": null}, "optB88-vdW against rev-vdW-DF2": {"on_each_member's_sign": {"agree": 0, "disagree": 0, "too_close_to_tell": 12}, "on_each_pair's_order": {"agree": 0, "disagree": 0, "too_close_to_tell": 66}, "mean_difference": 8.33, "mean_absolute_difference_as_percent_of_the_mean_size": null, "mean_absolute_difference_in_changes_between_members_as_percent_of_their_mean_size": null}, "RPBE against rev-vdW-DF2": {"on_each_member's_sign": {"agree": 0, "disagree": 0, "too_close_to_tell": 12}, "on_each_pair's_order": {"agree": 0, "disagree": 0, "too_close_to_tell": 66}, "mean_difference": 8.33, "mean_absolute_difference_as_percent_of_the_mean_size": null, "mean_absolute_difference_in_changes_between_members_as_percent_of_their_mean_size": null}}}]}